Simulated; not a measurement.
{"material": "C2/c Ta₂O₅(100) on P4₂/mnm MgF₂(110)", "family": "junctions of semiconductors and insulators", "design": {"substrate": "MgF2", "film": "Ta2O5", "fit": 1}, "method": "One abrupt interface between two stoichiometric slabs in vacuum, at 0 K, with the film strained to the substrate. Indices are on the axes of each space group's standard setting. Each crystal was relaxed beforehand in r²SCAN+rVV10 in VASP. The learned potential PET-MAD ranked its faces and endings, and with D3 chose the arrangement, and but for magnetic metals and some other magnets set the film's thinning and inner displacements and each slab's far face, which DFT holds as they are. r²SCAN+rVV10 in our DFT code (PAW, 480 eV, dipole correction) relaxed up to 6 Å on each side of the interface, and the same atoms of each slab alone, for up to three pairs of endings. The values are those of the pair with the highest work of separation less the cost of its two cuts, which is the potential's less what the bare slabs gain in DFT. Band edges are those of the unstrained bulk crystals in HSE06, plus any spin–orbit shift from r²SCAN in VASP, lined up by the atoms' potentials in each slab's middle, and followed to the interface along any field there.", "check_against_measurements": {"summary": "The valence offsets were compared with published measurements on 103 pairs, whatever face was measured, and the conduction offsets on 40, many of them derived from measured gaps. They were 0.91 and 0.93 eV off (root mean square). Half of the valence offsets were within 0.38 eV, but 19 missed by over 1 eV, and the worst by 3.9 eV. Sorted afterwards, those with a face that is said to be made neutral by a partly filled plane, or with a warning of a field, did no better than predicting no change, and those with a gap of over 6 eV were about 1.2 eV off. The work and the dipole are unchecked. About a fifth of the library was added after this comparison: most of its magnets, ordered alloys and semimetals, every crystal of over 24 atoms, and those with Pr, Nd or a noble gas.", "properties": {"valence offset": {"bar": "missed, with a mean error in a change of 0.92 eV, against a bar of 0.35 and 1.76 for predicting no change", "least_change_taken_as_resolved": "0.95 eV"}, "conduction offset": {"bar": "missed, with a mean error in a change of 0.70 eV, against a bar of 0.35 and 1.42 for predicting no change", "least_change_taken_as_resolved": "0.95 eV"}}}, "known_limit": "Our DFT code often warns that a k-mesh, which is shifted off Γ, lacks the crystal's symmetry. For 107 bulk crystals with that warning, the HSE06 gaps were within 0.1 eV of VASP's. Its effect on the slabs is untested.", "warnings": ["This is the B form of Ta₂O₅, which is made under pressure, and not the form of usual films.", "Nothing tests how far the two crystals would react in time, or whether this interface could be grown. Other faces, endings or oxygen contents can give very different values."], "caution": "Some of these results are doubtful; see the notes after them.", "substrate": {"formula": "MgF2", "space_group": "P4_2/mnm", "lattice_lengths_A": [4.586, 4.586, 3.027], "face": "(110)", "cells_in_the_ending": 1, "outer_planes_before_relaxing": "F, Mg₂F₂ at 1.3 Å, F at 2.6 Å", "on_the_relaxed_bare_face": "each element's outermost atom lies at a depth of 0.0 Å for F and 1.1 Å for Mg", "hse06_gap_eV": 9.63, "r2scan_rvv10_gap_without_spin_orbit_coupling_eV": 8.14, "spin_orbit_coupling_included": false, "bare_ionisation_energy_eV": 11.38, "bare_electron_affinity_eV": 1.75}, "film": {"formula": "Ta2O5", "space_group": "C2/c", "lattice_lengths_A": [12.798, 4.838, 5.511], "face": "(100)", "cells_in_the_ending": 1, "outer_planes_before_relaxing": "O₂, Ta₂ at 0.8 Å, O₂ at 1.2 Å, O₂ at 2.5 Å", "on_the_relaxed_bare_face": "each element's outermost atom lies at a depth of 0.0 Å for O and 0.9 Å for Ta", "note": "The lattice lengths are the unstrained crystal's, and the bare levels the strained film's.", "hse06_gap_eV": 4.69, "r2scan_rvv10_gap_without_spin_orbit_coupling_eV": 3.68, "spin_orbit_coupling_included": true, "bare_ionisation_energy_eV": 8.89, "bare_electron_affinity_eV": 4.2}, "fit": "3 cells of Ta₂O₅(100) on 4 of MgF₂(110), with [011] along [1-11], in 78.5 Å² and 270 atoms; the film is strained by +0.7% and −2.5% in the plane and +0.7% along its normal", "values": {"valence_offset_eV": 2.28, "conduction_offset_eV": -2.67, "work_of_separation_J_per_m2": 0.97, "shortest_distance_across_A": 2.01, "interface_dipole_eV": -0.21, "alignment": "straddling (type I), with the lower conduction edge in Ta₂O₅ and the higher valence edge in Ta₂O₅"}, "standard_errors": {}, "definitions": {"valence_offset_eV": "The film's valence edge less the substrate's.", "conduction_offset_eV": "The film's conduction edge less the substrate's.", "work_of_separation_J_per_m2": "The energy to part the interface into two relaxed slabs, with the film still strained.", "shortest_distance_across_A": "The shortest distance between an atom of the substrate and one of the film.", "interface_dipole_eV": "How far joining raises the film's levels against the substrate's, from where a common vacuum level puts them."}, "search": ["the learned potential PET-MAD, with D3's dispersion, relaxed 32 placings, and has a work of separation of 0.91 J/m² for this one", "MgF₂ ends, before relaxing and in one cell of its face, in F, Mg₂F₂ at 1.3 Å, F at 2.6 Å", "Ta₂O₅ ends, before relaxing and in one cell of its face, in O₂, Ta₂ at 0.8 Å, O₂ at 1.2 Å, O₂ at 2.5 Å"], "other_endings": [], "bonding": "shortest distance across 2.01 Å (O–Mg, the film's atom first); contacts within 1.17 times their covalent radii and 0.7 Å of both atoms' shortest: O–Mg 6.4 per nm² at 2.01–2.24 Å, Ta–F 6.4 per nm² at 2.07–2.32 Å", "structure": {"cell_A": [[3.027, 6.486, 0.0], [-9.08, 6.486, 0.0], [0.0, 0.0, 51.2]], "symbols": "F Mg Mg F F F F Mg Mg F F F F Mg Mg F F F F Mg Mg F F F F Mg Mg F F F F Mg Mg F F F F Mg Mg F F F F Mg Mg F F F F Mg Mg F F F F Mg Mg F F F F Mg Mg F F F F Mg Mg F F F F Mg Mg F F F F Mg Mg F F F F Mg Mg F F F F Mg Mg F F F F Mg Mg F F F F Mg Mg F F F F Mg Mg F F F F Mg Mg F F F F Mg Mg F F F F Mg Mg F F F F Mg Mg F F F F Mg Mg F F F O O Ta Ta O O O O O O Ta Ta O O O O Ta Ta O O O O O O Ta Ta O O O O Ta Ta O O O O O O Ta Ta O O O O Ta Ta O O O O O O Ta Ta O O O O Ta Ta O O O O O O Ta Ta O O O O Ta Ta O O O O O O Ta Ta O O O O Ta Ta O O O O O O Ta Ta O O O O Ta Ta O O O O O O Ta Ta O O O O Ta Ta O O O O O O Ta Ta O O", "substrate_atoms": 144, "positions_from_the_learned_potential_A": [[-6.06, 6.49, 6.81], [-6.05, 9.73, 8.22], [-4.54, 6.49, 7.96], [-4.54, 8.5, 8.01], [-4.54, 10.96, 8.0], [-6.06, 6.48, 9.37], [-6.05, 9.73, 10.13], [-6.05, 6.49, 11.34], [-4.54, 9.73, 11.42], [-4.54, 11.69, 11.38], [-4.54, 7.77, 11.38], [-6.05, 9.73, 12.67], [-6.05, 6.49, 13.36], [-6.05, 9.73, 14.64], [-4.54, 6.49, 14.64], [-4.54, 8.45, 14.64], [-4.54, 11.01, 14.64], [-6.05, 6.49, 15.92], [-6.05, 9.73, 16.6], [-6.05, 6.49, 17.88], [-4.54, 9.73, 17.88], [-4.54, 11.69, 17.88], [-4.54, 7.77, 17.88], [-6.05, 9.73, 19.16], [-6.05, 6.49, 19.84], [-6.06, 9.74, 21.18], [-4.57, 6.49, 21.17], [-4.6, 8.46, 21.13], [-4.56, 11.01, 21.2], [-6.07, 6.53, 22.53], [-6.14, 9.49, 23.58], [-6.03, 6.09, 24.62], [-4.51, 9.52, 24.64], [-4.53, 11.46, 24.2], [-4.6, 7.48, 24.93], [2.4, 5.22, 25.71], [-3.03, 6.49, 6.81], [-3.02, 9.73, 8.22], [-1.52, 6.49, 7.96], [-1.51, 8.5, 8.01], [-4.54, 4.47, 8.0], [-3.03, 6.48, 9.37], [-3.03, 9.73, 10.13], [-3.03, 6.49, 11.34], [-4.54, 3.24, 11.42], [-4.54, 5.2, 11.38], [-1.51, 7.77, 11.38], [-3.03, 9.73, 12.67], [-3.03, 6.49, 13.36], [-3.03, 9.73, 14.64], [-1.51, 6.49, 14.64], [-1.51, 8.45, 14.64], [-4.54, 4.52, 14.64], [-3.03, 6.49, 15.92], [-3.03, 9.73, 16.6], [-3.03, 6.49, 17.88], [-1.51, 9.73, 17.88], [-4.54, 5.21, 17.88], [-1.51, 7.77, 17.88], [-3.03, 9.73, 19.16], [-3.03, 6.49, 19.84], [-3.05, 9.71, 21.14], [-1.55, 6.51, 21.15], [-1.54, 8.48, 21.06], [-4.56, 4.52, 21.17], [-3.11, 6.59, 22.42], [-3.11, 9.55, 23.1], [-2.99, 6.34, 24.44], [-1.43, 9.58, 24.17], [-4.45, 5.03, 24.15], [-1.55, 7.67, 24.2], [-2.75, 9.33, 25.51], [-0.0, 0.01, 6.81], [0.0, 3.24, 8.22], [-7.57, 6.49, 7.96], [-7.56, 8.5, 8.01], [1.52, 4.47, 8.0], [3.02, 6.48, 9.37], [-0.0, 3.25, 10.13], [-9.08, 6.49, 11.34], [1.51, 3.24, 11.42], [1.51, 5.2, 11.38], [-7.57, 7.77, 11.38], [-0.0, 3.24, 12.67], [0.0, 0.0, 13.36], [-0.0, 3.24, 14.64], [-7.57, 6.49, 14.64], [-7.57, 8.45, 14.64], [1.51, 4.52, 14.64], [0.0, 0.0, 15.92], [-0.0, 3.24, 16.6], [0.0, 0.0, 17.88], [1.51, 3.24, 17.88], [1.51, 5.21, 17.88], [-7.57, 7.77, 17.88], [-0.0, 3.24, 19.16], [0.0, 0.0, 19.84], [0.04, 3.25, 21.16], [-7.53, 6.5, 21.13], [-7.52, 8.47, 21.12], [1.54, 4.53, 21.16], [-8.99, 6.6, 22.38], [0.17, 3.05, 23.22], [-6.08, 12.83, 24.27], [1.43, 3.63, 24.69], [1.37, 5.28, 23.69], [-7.61, 7.21, 25.23], [-0.27, 4.28, 25.6], [-0.0, 6.49, 6.81], [-3.02, 3.24, 8.22], [1.51, 6.49, 7.96], [-1.51, 2.02, 8.01], [-1.51, 4.47, 8.0], [-0.0, 6.48, 9.37], [-3.03, 3.25, 10.13], [0.0, 6.49, 11.34], [-1.51, 3.24, 11.42], [-1.51, 5.2, 11.38], [-1.51, 1.29, 11.38], [-3.03, 3.24, 12.67], [-0.0, 6.49, 13.36], [-3.03, 3.24, 14.64], [1.51, 6.49, 14.64], [-1.51, 1.96, 14.64], [-1.51, 4.52, 14.64], [-0.0, 6.49, 15.92], [-3.03, 3.24, 16.6], [-0.0, 6.49, 17.88], [-1.51, 3.24, 17.88], [-1.51, 5.21, 17.88], [-1.51, 1.28, 17.88], [-3.03, 3.24, 19.16], [-0.0, 6.49, 19.84], [-3.01, 3.24, 21.07], [1.52, 6.52, 21.14], [-1.46, 1.99, 21.07], [-1.48, 4.53, 21.16], [-0.02, 6.72, 22.31], [-2.95, 3.11, 22.98], [-0.0, 6.53, 24.29], [-1.45, 3.26, 24.23], [-1.54, 5.19, 23.89], [-1.42, 1.25, 24.28], [-2.88, 3.03, 25.49], [-7.76, 9.25, 44.24], [-3.1, 5.68, 44.39], [-0.45, 2.94, 43.49], [-4.08, 4.28, 43.48], [-2.37, 3.39, 43.41], [-0.01, 4.79, 43.52], [-4.21, 4.85, 41.68], [-0.11, 2.43, 41.7], [-1.79, 4.12, 40.35], [-1.06, 8.98, 40.38], [-3.58, 4.32, 39.96], [-0.07, 3.19, 39.97], [-0.56, 6.55, 39.14], [-1.36, 1.78, 39.12], [-3.34, 3.53, 38.02], [-0.52, 3.98, 38.04], [-0.32, 5.77, 37.21], [-1.8, 2.58, 37.19], [-2.11, 5.95, 36.82], [0.17, 7.59, 36.8], [-1.74, 3.31, 35.45], [0.31, 5.22, 35.47], [0.66, 2.59, 34.1], [-3.64, 5.27, 34.12], [-1.12, 2.77, 33.7], [-4.68, 3.79, 33.73], [-3.15, 2.84, 32.9], [-0.92, 4.56, 32.88], [-0.88, 1.98, 31.77], [-5.12, 4.6, 31.81], [0.12, 8.54, 30.94], [-1.36, 5.36, 30.92], [0.35, 4.42, 30.59], [-2.39, 3.87, 30.55], [-1.35, 6.08, 29.15], [0.69, 7.96, 29.2], [-1.15, 9.42, 27.69], [-1.61, 3.74, 27.76], [-0.87, 5.42, 27.43], [-2.43, 2.05, 27.39], [-2.75, 5.92, 26.51], [-7.35, 9.42, 26.55], [-0.7, 7.08, 44.24], [-5.11, 10.0, 44.39], [-2.47, 7.26, 43.49], [-6.09, 8.6, 43.48], [-4.38, 7.71, 43.41], [-2.03, 9.11, 43.52], [-6.23, 9.17, 41.68], [-2.12, 6.75, 41.7], [-3.81, 8.44, 40.35], [-6.1, 6.82, 40.38], [-5.59, 8.65, 39.96], [-2.09, 7.51, 39.97], [-5.61, 4.38, 39.14], [-3.38, 6.1, 39.12], [-5.35, 7.85, 38.02], [-2.54, 8.3, 38.04], [-2.34, 10.09, 37.21], [-3.82, 6.9, 37.19], [-4.12, 10.27, 36.82], [-4.87, 5.43, 36.8], [-3.76, 7.64, 35.45], [-1.71, 9.55, 35.47], [-1.35, 6.91, 34.1], [-5.66, 9.6, 34.12], [-3.13, 7.09, 33.7], [-6.7, 8.12, 33.73], [-5.16, 7.17, 32.9], [-2.94, 8.89, 32.88], [-2.89, 6.31, 31.77], [-7.14, 8.92, 31.81], [-4.92, 6.37, 30.98], [-3.39, 9.67, 30.96], [-1.67, 8.75, 30.58], [-4.41, 8.19, 30.55], [-3.36, 10.52, 29.26], [-4.24, 5.8, 29.26], [-6.04, 7.42, 27.62], [-3.47, 8.16, 27.81], [-2.92, 9.98, 27.49], [-4.31, 6.52, 27.54], [-4.79, 10.07, 26.66], [-0.2, 6.98, 26.4], [-5.74, 4.92, 44.24], [-1.08, 1.36, 44.39], [-4.49, 11.59, 43.49], [0.97, 6.44, 43.48], [-6.4, 12.03, 43.41], [-7.07, 6.95, 43.52], [0.83, 7.01, 41.68], [-4.14, 11.07, 41.7], [-5.83, 12.76, 40.35], [0.96, 4.66, 40.38], [1.47, 6.49, 39.96], [-7.13, 5.35, 39.97], [-7.62, 8.71, 39.14], [-5.4, 10.43, 39.12], [1.71, 5.69, 38.02], [-7.58, 6.14, 38.04], [-7.39, 7.93, 37.21], [-5.84, 11.23, 37.19], [-0.09, 1.62, 36.82], [-6.89, 9.75, 36.8], [-5.78, 11.96, 35.45], [-6.75, 7.39, 35.47], [-6.4, 4.75, 34.1], [1.41, 7.44, 34.12], [-5.15, 11.42, 33.7], [0.37, 5.96, 33.73], [1.9, 5.01, 32.9], [-7.98, 6.72, 32.88], [-4.92, 10.63, 31.79], [-0.08, 6.76, 31.78], [-6.95, 10.7, 30.99], [-8.43, 7.51, 30.95], [-6.7, 6.59, 30.58], [2.64, 6.04, 30.54], [0.75, 1.84, 29.23], [-6.23, 10.13, 29.31], [0.93, 5.08, 27.89], [-5.32, 12.42, 27.79], [-7.92, 7.79, 27.46], [-6.34, 10.86, 27.57], [-0.67, 1.52, 26.8], [-5.48, 5.19, 26.58]], "relaxed_positions_A": [[-6.06, 6.49, 6.81], [-6.05, 9.73, 8.22], [-4.54, 6.49, 7.96], [-4.54, 8.5, 8.01], [-4.54, 10.96, 8.0], [-6.06, 6.48, 9.37], [-6.05, 9.73, 10.13], [-6.05, 6.49, 11.34], [-4.54, 9.73, 11.42], [-4.54, 11.69, 11.38], [-4.54, 7.77, 11.38], [-6.05, 9.73, 12.67], [-6.05, 6.49, 13.36], [-6.05, 9.73, 14.64], [-4.54, 6.49, 14.64], [-4.54, 8.45, 14.64], [-4.54, 11.01, 14.64], [-6.05, 6.49, 15.92], [-6.05, 9.73, 16.6], [-6.05, 6.49, 17.88], [-4.54, 9.73, 17.88], [-4.54, 11.69, 17.88], [-4.54, 7.77, 17.88], [-6.05, 9.73, 19.16], [-6.05, 6.49, 19.84], [-6.06, 9.74, 21.17], [-4.57, 6.49, 21.17], [-4.6, 8.46, 21.13], [-4.56, 11.01, 21.2], [-6.07, 6.53, 22.54], [-6.14, 9.47, 23.58], [-6.04, 6.1, 24.6], [-4.51, 9.52, 24.64], [-4.54, 11.46, 24.21], [-4.6, 7.47, 24.95], [2.39, 5.23, 25.72], [-3.03, 6.49, 6.81], [-3.02, 9.73, 8.22], [-1.52, 6.49, 7.96], [-1.51, 8.5, 8.01], [-4.54, 4.47, 8.0], [-3.03, 6.48, 9.37], [-3.03, 9.73, 10.13], [-3.03, 6.49, 11.34], [-4.54, 3.24, 11.42], [-4.54, 5.2, 11.38], [-1.51, 7.77, 11.38], [-3.03, 9.73, 12.67], [-3.03, 6.49, 13.36], [-3.03, 9.73, 14.64], [-1.51, 6.49, 14.64], [-1.51, 8.45, 14.64], [-4.54, 4.52, 14.64], [-3.03, 6.49, 15.92], [-3.03, 9.73, 16.6], [-3.03, 6.49, 17.88], [-1.51, 9.73, 17.88], [-4.54, 5.21, 17.88], [-1.51, 7.77, 17.88], [-3.03, 9.73, 19.16], [-3.03, 6.49, 19.84], [-3.06, 9.71, 21.14], [-1.55, 6.51, 21.14], [-1.54, 8.48, 21.06], [-4.56, 4.52, 21.18], [-3.11, 6.6, 22.42], [-3.12, 9.54, 23.1], [-2.99, 6.33, 24.43], [-1.43, 9.56, 24.16], [-4.46, 5.02, 24.15], [-1.55, 7.65, 24.21], [-2.74, 9.33, 25.52], [-0.0, 0.01, 6.81], [0.0, 3.24, 8.22], [-7.57, 6.49, 7.96], [-7.56, 8.5, 8.01], [1.52, 4.47, 8.0], [3.02, 6.48, 9.37], [-0.0, 3.25, 10.13], [-9.08, 6.49, 11.34], [1.51, 3.24, 11.42], [1.51, 5.2, 11.38], [-7.57, 7.77, 11.38], [0.0, 3.24, 12.67], [0.0, 0.0, 13.36], [0.0, 3.24, 14.64], [-7.57, 6.49, 14.64], [-7.57, 8.45, 14.64], [1.51, 4.52, 14.64], [0.0, 0.0, 15.92], [0.0, 3.24, 16.6], [0.0, 0.0, 17.88], [1.51, 3.24, 17.88], [1.51, 5.21, 17.88], [-7.57, 7.77, 17.88], [0.0, 3.24, 19.16], [0.0, 0.0, 19.84], [0.04, 3.25, 21.16], [-7.53, 6.5, 21.13], [-7.52, 8.47, 21.12], [1.54, 4.53, 21.16], [-8.99, 6.61, 22.37], [0.16, 3.03, 23.23], [-6.08, 12.82, 24.26], [1.43, 3.62, 24.68], [1.38, 5.26, 23.67], [-7.61, 7.22, 25.24], [-0.27, 4.3, 25.61], [-0.0, 6.49, 6.81], [-3.02, 3.24, 8.22], [1.51, 6.49, 7.96], [-1.51, 2.02, 8.01], [-1.51, 4.47, 8.0], [-0.0, 6.48, 9.37], [-3.03, 3.25, 10.13], [0.0, 6.49, 11.34], [-1.51, 3.24, 11.42], [-1.51, 5.2, 11.38], [-1.51, 1.29, 11.38], [-3.03, 3.24, 12.67], [0.0, 6.49, 13.36], [-3.03, 3.24, 14.64], [1.51, 6.49, 14.64], [-1.51, 1.96, 14.64], [-1.51, 4.52, 14.64], [0.0, 6.49, 15.92], [-3.03, 3.24, 16.6], [0.0, 6.49, 17.88], [-1.51, 3.24, 17.88], [-1.51, 5.21, 17.88], [-1.51, 1.28, 17.88], [-3.03, 3.24, 19.16], [0.0, 6.49, 19.84], [-3.01, 3.23, 21.07], [1.52, 6.51, 21.14], [-1.46, 1.99, 21.08], [-1.48, 4.53, 21.17], [-0.03, 6.71, 22.32], [-2.95, 3.09, 22.98], [-0.01, 6.5, 24.28], [-1.46, 3.24, 24.23], [-1.55, 5.17, 23.88], [-1.43, 1.23, 24.29], [-2.89, 3.02, 25.5], [-7.76, 9.25, 44.25], [-3.09, 5.69, 44.39], [-0.45, 2.94, 43.5], [-4.07, 4.28, 43.48], [-2.36, 3.39, 43.41], [-0.0, 4.79, 43.53], [-4.21, 4.86, 41.69], [-0.1, 2.43, 41.7], [-1.79, 4.12, 40.36], [-1.05, 8.99, 40.38], [-3.57, 4.33, 39.96], [-0.06, 3.19, 39.97], [-0.56, 6.55, 39.15], [-1.35, 1.79, 39.12], [-3.33, 3.54, 38.03], [-0.52, 3.98, 38.05], [-0.32, 5.77, 37.22], [-1.8, 2.59, 37.19], [-2.1, 5.96, 36.82], [0.18, 7.6, 36.8], [-1.74, 3.32, 35.45], [0.31, 5.23, 35.48], [0.67, 2.59, 34.1], [-3.63, 5.28, 34.13], [-1.11, 2.78, 33.71], [-4.67, 3.8, 33.74], [-3.14, 2.85, 32.9], [-0.91, 4.57, 32.88], [-0.87, 1.99, 31.77], [-5.11, 4.61, 31.81], [0.14, 8.55, 30.94], [-1.35, 5.37, 30.93], [0.37, 4.44, 30.59], [-2.36, 3.88, 30.55], [-1.35, 6.1, 29.17], [0.71, 7.95, 29.2], [-1.16, 9.42, 27.71], [-1.64, 3.75, 27.76], [-0.87, 5.42, 27.45], [-2.43, 2.05, 27.4], [-2.74, 5.92, 26.51], [-7.35, 9.43, 26.55], [-0.69, 7.09, 44.25], [-5.11, 10.01, 44.39], [-2.46, 7.27, 43.5], [-6.09, 8.61, 43.48], [-4.38, 7.72, 43.41], [-2.02, 9.12, 43.53], [-6.23, 9.18, 41.69], [-2.12, 6.76, 41.7], [-3.81, 8.45, 40.36], [-6.1, 6.82, 40.38], [-5.59, 8.65, 39.96], [-2.08, 7.52, 39.97], [-5.6, 4.39, 39.15], [-3.37, 6.11, 39.12], [-5.35, 7.86, 38.03], [-2.53, 8.31, 38.05], [-2.34, 10.1, 37.22], [-3.82, 6.91, 37.19], [-4.12, 10.28, 36.82], [-4.87, 5.43, 36.8], [-3.75, 7.64, 35.45], [-1.7, 9.55, 35.48], [-1.35, 6.92, 34.1], [-5.65, 9.6, 34.13], [-3.13, 7.1, 33.71], [-6.69, 8.12, 33.74], [-5.16, 7.17, 32.9], [-2.93, 8.89, 32.88], [-2.88, 6.32, 31.78], [-7.13, 8.93, 31.82], [-4.9, 6.38, 30.98], [-3.38, 9.69, 30.96], [-1.65, 8.77, 30.58], [-4.39, 8.2, 30.55], [-3.36, 10.54, 29.27], [-4.23, 5.8, 29.26], [-6.04, 7.42, 27.62], [-3.48, 8.16, 27.81], [-2.92, 9.99, 27.49], [-4.31, 6.52, 27.54], [-4.79, 10.08, 26.65], [-0.2, 6.99, 26.42], [-5.74, 4.93, 44.25], [-1.07, 1.36, 44.39], [-4.48, 11.59, 43.5], [0.97, 6.45, 43.48], [-6.4, 12.04, 43.41], [-7.06, 6.95, 43.53], [0.84, 7.02, 41.69], [-4.14, 11.08, 41.7], [-5.82, 12.77, 40.36], [0.97, 4.66, 40.38], [1.47, 6.49, 39.96], [-7.13, 5.36, 39.97], [-7.62, 8.71, 39.15], [-5.39, 10.43, 39.12], [1.71, 5.7, 38.03], [-7.58, 6.14, 38.05], [-7.38, 7.94, 37.22], [-5.84, 11.23, 37.19], [-0.08, 1.63, 36.82], [-6.88, 9.76, 36.8], [-5.77, 11.97, 35.45], [-6.75, 7.39, 35.48], [-6.39, 4.75, 34.1], [1.41, 7.44, 34.13], [-5.15, 11.42, 33.71], [0.37, 5.96, 33.74], [1.9, 5.01, 32.9], [-7.97, 6.73, 32.88], [-4.9, 10.64, 31.8], [-0.07, 6.77, 31.8], [-6.92, 10.71, 30.99], [-8.41, 7.53, 30.95], [-6.68, 6.61, 30.58], [2.67, 6.05, 30.54], [0.75, 1.85, 29.23], [-6.22, 10.12, 29.31], [0.92, 5.07, 27.91], [-5.34, 12.44, 27.78], [-7.92, 7.79, 27.46], [-6.34, 10.85, 27.57], [-0.67, 1.55, 26.8], [-5.49, 5.19, 26.58]], "largest_force_eV_per_A": 0.019}, "notes_on_the_results": {"warnings": ["The joined cell has rearranged, moving an atom of F in MgF₂ by 2.1 Å, and another search could end elsewhere."]}, "run_times": ["structure search with the learned potential PET-MAD and D3 (270 atoms): 1,028 s on 16 vCPUs (AMD EPYC).", "r²SCAN+rVV10 potentials and edges of a bulk crystal in our DFT code, 2 runs (6 to 14 atoms): 3 to 9 s each on 16 vCPUs (AMD EPYC, Intel Xeon).", "HSE06 band edges of a bulk crystal in our DFT code, 2 runs (6 to 14 atoms): 5 to 10 s each on 16 vCPUs (AMD EPYC, Intel Xeon).", "r²SCAN+rVV10 relaxation of a slab in our DFT code, 3 runs (126 to 270 atoms): 88 to 648 s each on 16 vCPUs (AMD EPYC).", "r²SCAN+rVV10 single point of a slab in our DFT code, 3 runs (126 to 270 atoms): 71 to 263 s each on 16 vCPUs (AMD EPYC)."]}